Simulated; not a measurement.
{"subject": "Segregation of F to the Σ5 (310)[001] symmetric tilt boundary of Ta (bcc)", "series": ["Guests at the Σ5 (310)[001] symmetric tilt boundary of Ta (bcc), in which the guest changes", "F at the grain boundaries of Ta (bcc), in which the boundary changes", "F at the Σ5 (310)[001] symmetric tilt boundary of bcc metals, in which the host changes"], "method": "Plane-wave PAW r²SCAN, at a cutoff of 570 eV, with no spin–orbit coupling, zero-point energy or entropy. The periodic cell has 152 sites and one guest for every 1.04 nm² of the boundary, 9.9 Å from its images. Its size is fixed, and its second boundary, whose atoms are held, is 13.5 Å away. The learned potential PET-MAD proposed forms at the boundary from 68 starts. r²SCAN relaxed 8 of those forms, mostly the likeliest to be lowest. The perfect crystal, in a cell of 128 sites, was searched likewise. The starts had the guest both on sites and in holes, and an atom that it replaces goes to the perfect crystal. A guest beside a vacancy wasn't tried, and a large one may lie lower there. Relaxations ran to 0.015 eV/Å, looser than the program's default, on 4 k-points with a Gaussian smearing of 0.25 eV. Each energy is a single point on 21 k-points, at a smearing of 0.15 eV, with a search for lower electronic states, extrapolated to no smearing. In those the program solves a few k-points and interpolates to the rest, which isn't its default, and the search's trials take a coarser mesh. The other cells' meshes are about as dense. The other methods are such single points on r²SCAN's lowest structures, scaled to their own volume of Ta: PBEsol (510 eV, lengths × 0.9924) and RPBE (510 eV, lengths × 1.0104). Neighbours are an element's atoms up to 1.25 times as far as its nearest. A segregation energy is a form's energy less that of the guest's lowest form in the perfect crystal, so a negative one means that the boundary binds it. Whether the guest would dissolve or precipitate isn't tested.", "known_errors": "In our tests on 14 cases in metals, twice the area moved the lowest segregation energy by 0.04 eV on average (6% of the mean size, and at most 0.20 eV), and the change in the work of separation by 0.05 eV on average (5% of the mean size, and at most 0.39 eV). Harder searches on other potentials found a form over 0.05 eV lower, in the bulk or at the boundary, in none of 40 random cases, and on the faces in 1 of 40.", "lab_check": "This sort missed its lab check, of segregation energies in metals. Differences between guests' enthalpies in one metal were off by 0.43 eV, or 139% of their measured size. The median of three of our higher-energy boundaries stood for a polycrystal. Ours is the lowest site's energy at 0 K, while a measurement is made hot, and averages over many sites.", "clean_boundary": {"method": "r²SCAN", "crystal": "bcc", "sigma": 5, "disorientation_deg": 36.87, "energy_J_m2": 1.425, "excess_volume_A": 0.3, "work_of_separation_J_m2": 4.27, "roomiest_hole_radius_A": 2.14, "roomiest_hole_radius_in_the_bulk_A": 1.85, "repeat_in_coincidence_cells": 3, "found_by": "A search of 6,943 trials on interatomic potentials, ranked by the learned PET-MAD, varied the grains' slide, the boundary's number of atoms and its repeat, at the crystal's composition. r²SCAN relaxed the lowest candidates, and this is the lowest of those that ended soundly, or the simplest that ties with it. Another form lies within 3% of its energy.", "parted_faces": "That work of separation is to the faces that its cut leaves. "}, "in_the_perfect_crystal": [{"form": "interstitial", "r²SCAN": {"nearest_site_of_the_clean_cell_A": 1.65, "guest_to_neighbours_A": {"Ta": [2.06, 2.06, 2.39, 2.4, 2.4, 2.4]}, "guest_Voronoi_volume_A3": 11.9, "largest_move_of_the_host_A": 0.41, "guest_Bader_charge_e": -0.88}}, {"form": "in place of Ta", "r²SCAN": {"site_without_the_guest": {"neighbours": "14 Ta at a mean 3.05 Å", "Voronoi_volume_A3": 18.0}, "guest_off_that_site_A": 1.31, "guest_to_neighbours_A": {"Ta": [2.22, 2.33, 2.33, 2.33, 2.33]}, "guest_Voronoi_volume_A3": 15.7, "largest_move_of_the_host_A": 0.23, "guest_Bader_charge_e": -0.85, "above_the_lowest_eV": 1.21}}], "at_the_boundary": [{"form": "interstitial, 0.4 Å from the plane", "such_places_per_nm2": 3.86, "r²SCAN": {"nearest_site_of_the_clean_cell_A": 1.84, "guest_to_neighbours_A": {"Ta": [2.12, 2.14, 2.19, 2.19]}, "guest_Voronoi_volume_A3": 14.3, "largest_move_of_the_host_A": 0.3, "guest_Bader_charge_e": -0.87, "segregation_energy_eV": -1.05}}, {"form": "interstitial, 2.3 Å from the plane", "such_places_per_nm2": 3.86, "r²SCAN": {"nearest_site_of_the_clean_cell_A": 1.87, "guest_to_neighbours_A": {"Ta": [2.18, 2.23, 2.26, 2.27, 2.29]}, "guest_Voronoi_volume_A3": 13.4, "largest_move_of_the_host_A": 0.34, "guest_Bader_charge_e": -0.87, "segregation_energy_eV": -0.89}}, {"form": "interstitial, 1.1 Å from the plane", "such_places_per_nm2": 3.86, "r²SCAN": {"nearest_site_of_the_clean_cell_A": 2.02, "guest_to_neighbours_A": {"Ta": [2.25, 2.25, 2.29, 2.29, 2.37, 2.59]}, "guest_Voronoi_volume_A3": 13.1, "largest_move_of_the_host_A": 0.3, "guest_Bader_charge_e": -0.88, "segregation_energy_eV": -0.6}}, {"form": "interstitial, 3.8 Å from the plane", "such_places_per_nm2": 3.86, "r²SCAN": {"nearest_site_of_the_clean_cell_A": 1.76, "guest_to_neighbours_A": {"Ta": [2.15, 2.17, 2.22, 2.28, 2.55]}, "guest_Voronoi_volume_A3": 13.2, "largest_move_of_the_host_A": 0.4, "guest_Bader_charge_e": -0.88, "segregation_energy_eV": -0.56}}, {"form": "in place of Ta, 1.1 Å from the plane", "such_places_per_nm2": 3.86, "r²SCAN": {"site_without_the_guest": {"neighbours": "12 Ta at a mean 2.96 Å", "Voronoi_volume_A3": 18.0}, "guest_off_that_site_A": 1.04, "guest_to_neighbours_A": {"Ta": [2.15, 2.16, 2.21, 2.26]}, "guest_Voronoi_volume_A3": 15.7, "largest_move_of_the_host_A": 0.61, "guest_Bader_charge_e": -0.85, "segregation_energy_eV": -0.19}}], "lowest_form": {"segregation_energy_eV": {"r²SCAN": -1.05, "PBEsol": -1.17, "RPBE": -1.13}, "agreement": "The methods agree on the sign. In r²SCAN, PBEsol and RPBE the boundary binds the guest. They span 0.12 eV, or 10% of the largest."}, "structure": {"about": "The lowest form at the boundary, relaxed in r²SCAN, in Å, from the guest outwards. The boundary is normal to z.", "cell": [[9.914, 0.0, 0.0], [-3.305, 10.451, 0.0], [0.0, 0.0, 27.086]], "atoms": "F 0.00 0.00 0.00; Ta -1.14 -0.15 -1.78; Ta 1.52 -0.69 1.34; Ta 0.54 2.08 -0.45; Ta -1.51 -0.54 1.50; Ta 2.39 -0.30 -1.73; Ta -0.71 -3.21 -0.68; Ta -2.33 2.40 -0.67; Ta -0.04 0.34 3.57; Ta 3.28 1.45 0.33; Ta 0.69 -2.25 -2.78; Ta -3.16 -1.82 -0.34; Ta -0.05 -2.81 2.35; Ta 1.51 2.37 2.43; Ta -1.68 2.41 2.34; Ta 2.12 -3.22 -0.33; Ta 0.73 0.86 -3.74; Ta -3.88 0.93 1.07; Ta -0.89 2.96 -2.86; Ta 4.11 -1.16 0.40; Ta -2.70 -2.15 -2.95; Ta 2.55 2.89 -2.44; Ta -0.30 4.54 1.14; Ta 2.39 4.05 0.36; Ta 3.52 0.26 3.15; Ta -2.61 0.93 -3.86; Ta -4.48 0.43 -1.69; Ta 3.16 -2.85 2.49; Ta -3.77 -2.13 2.42; Ta -3.42 0.45 3.67; Ta 1.61 -1.73 4.50; Ta -0.94 -1.16 -4.88; Ta -2.38 -4.38 1.15; Ta -1.73 -1.74 4.51; Ta 0.56 5.00 -1.67; Ta 4.27 -2.39 -2.34; Ta 2.34 -1.25 -4.76; Ta 3.94 0.86 -3.88; Ta -0.05 3.49 4.47; Ta -0.98 -4.34 -3.76; Ta -3.09 -4.68 -1.65; Ta -3.12 4.79 1.38; Ta -2.53 5.07 -1.64; Ta 1.59 1.36 5.53; Ta -1.71 1.44 5.62; Ta -4.29 3.06 -2.97; Ta -4.85 3.61 -0.46; Ta 4.83 -3.80 0.40; Ta 2.39 -4.31 -3.76; Ta 1.60 -4.90 3.55; Ta 0.71 3.98 -4.80; Ta -0.94 1.94 -5.90; Ta -1.76 -4.79 3.68; Ta 2.36 1.90 -5.87; Ta 3.17 3.46 4.65; Ta -3.37 3.48 4.49; Ta -4.32 -1.16 -4.89; Ta -0.08 -0.70 6.62; Ta -5.43 3.16 2.33; Ta 0.70 -3.31 -5.87; Ta -0.05 -3.80 5.62; Ta -2.57 4.08 -4.90; Ta 4.82 -1.76 4.69; Ta 0.71 -0.16 -6.94; Ta -2.57 -3.27 -5.92; Ta 3.21 -0.71 6.63; Ta -2.58 -0.15 -6.97; Ta 3.22 -3.88 5.52; Ta -3.35 -0.67 6.65; Ta -4.24 1.96 -5.92; Ta -3.44 -3.80 5.61; Ta -5.09 1.43 5.62; Ta 5.13 -5.02 3.13; Ta 3.98 -3.31 -5.90; Ta 3.98 -0.20 -6.92; Ta -0.08 2.44 7.68; Ta 5.56 -4.36 -3.95; Ta 1.56 4.51 6.61; Ta -1.74 4.52 6.61; Ta 1.57 -2.79 7.68; Ta -1.72 -2.78 7.68; Ta -0.94 -2.22 -8.04; Ta 0.69 2.92 -7.95; Ta 2.33 -2.30 -7.94; Ta 3.19 2.41 7.65; Ta -0.95 5.07 -6.96; Ta -5.97 4.06 -4.87; Ta -3.37 2.45 7.68; Ta 1.54 0.31 8.68; Ta 2.33 5.03 -6.92; Ta -1.74 0.38 8.78; Ta -2.60 3.01 -8.06; Ta -0.96 0.87 -9.09; Ta -4.19 -2.30 -7.96; Ta 2.37 0.86 -9.06; Ta -5.01 4.55 6.64; Ta 4.85 -2.82 7.66; Ta -4.24 5.07 -6.95; Ta -4.17 0.89 -8.91; Ta -0.12 -1.75 9.81; Ta -0.09 -4.84 8.78; Ta -4.98 0.30 8.69; Ta 0.68 -4.36 -9.08; Ta 0.68 -1.20 -10.01; Ta -2.51 -4.33 -8.90; Ta -5.84 2.93 -7.95; Ta -3.31 -1.73 9.64; Ta 3.21 -1.75 9.79; Ta 3.19 -4.92 8.67; Ta 1.56 3.48 9.79; Ta -3.33 -4.92 8.69; Ta -1.77 3.47 9.81; Ta 4.06 -1.32 -9.88; Ta 4.02 -4.36 -9.06; Ta -0.14 1.41 10.74; Ta -0.98 4.03 -10.01; Ta -2.83 -1.11 -10.43; Ta 2.41 3.91 -9.88; Ta 3.25 1.29 10.61; Ta -4.97 3.50 9.64; Ta 0.70 1.92 -11.22; Ta 1.52 -3.81 10.74; Ta -2.48 1.99 -11.13; Ta -0.83 -3.24 -11.13; Ta -3.64 1.50 11.17; Ta 2.36 -3.30 -11.22; Ta -1.99 -3.73 11.17; Ta -1.65 -0.63 11.86; Ta 1.53 -0.69 11.95; Ta -4.48 4.12 -10.44; Ta 4.43 1.21 -11.18; Ta 4.90 -3.94 10.60; Ta 2.10 -0.45 -12.15; Ta -0.72 -0.20 -12.42; Ta -0.12 4.54 11.95; Ta 3.60 3.82 11.91; Ta 0.44 4.77 -12.15; Ta 5.25 -1.41 11.91; Ta 1.27 2.16 12.88; Ta -3.30 4.60 11.86; Ta 2.97 3.45 -12.42; Ta 6.08 -4.02 -11.18; Ta 4.62 -1.78 -12.42; Ta 0.10 -2.82 13.15; Ta -1.55 2.41 13.15; Ta 2.92 -3.07 12.88; Ta -2.37 5.02 -12.42; Ta -3.42 0.31 -13.18; Ta -2.60 -2.31 -13.18; Ta 3.79 0.84 13.15; Ta -4.25 2.92 -13.18; Ta -1.77 -4.92 -13.18; Ta 5.44 -4.39 13.15"}, "run_times": ["relaxations with the learned potential PET-MAD, which propose the guest's sites, 2 runs (128 to 152 atoms): 65 to 293 s each on 16 vCPUs (AMD EPYC, Intel Xeon).", "r²SCAN relaxation (128 atoms): 459 s on 8 vCPUs (Intel Xeon).", "r²SCAN relaxation, in which at least one calculation stopped for want of memory, 2 runs: 300 to 483 s each on 8 vCPUs (Intel Xeon).", "r²SCAN relaxation, 3 runs (128 to 152 atoms): 1,292 to 2,220 s each on 16 vCPUs (Intel Xeon, Intel Xeon 6975P-C).", "r²SCAN single point, with a search for lower electronic states, in the DFT code (128 atoms): 1,060 s on 16 vCPUs (AMD EPYC).", "r²SCAN single point, with a search for lower electronic states, in the DFT code, 8 runs (128 to 153 atoms): 77 to 108 s each on one H100.", "PBEsol stresses of the perfect crystal, for its lattice, in the DFT code (1 atoms): 38 s on 16 vCPUs (Intel Xeon).", "PBEsol single point, with a search for lower electronic states, in the DFT code, 4 runs (128 to 153 atoms): 20 to 47 s each on one H100.", "RPBE stresses of the perfect crystal, for its lattice, in the DFT code (1 atoms): 9 s on 16 vCPUs (Intel Xeon).", "RPBE single point, with a search for lower electronic states, in the DFT code, 4 runs (128 to 153 atoms): 21 to 49 s each on one H100.", "r²SCAN relaxation, 10 runs (152 to 153 atoms): 29 to 55 s each on one H100."]}